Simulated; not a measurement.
{"material": "I-42m Cu₂HgGeS₄(001) on Pm-3m SrTiO₃(100)", "family": "junctions of semiconductors and insulators", "design": {"substrate": "SrTiO3", "film": "Cu2HgGeS4", "fit": 1}, "method": "One abrupt interface between two stoichiometric slabs in vacuum, at 0 K, with the film strained to the substrate. Indices are on the axes of each space group's standard setting. Each crystal was relaxed beforehand in r²SCAN+rVV10 in VASP. The learned potential PET-MAD ranked its faces and endings, and with D3 chose the arrangement, and but for magnetic metals and some other magnets set the film's thinning and inner displacements and each slab's far face, which DFT holds as they are. r²SCAN+rVV10 in our DFT code (PAW, 480 eV, dipole correction) relaxed up to 6 Å on each side of the interface, and the same atoms of each slab alone, for up to three pairs of endings. The values are those of the pair with the highest work of separation less the cost of its two cuts, which is the potential's less what the bare slabs gain in DFT. Band edges are those of the unstrained bulk crystals in HSE06, plus any spin–orbit shift from r²SCAN in VASP, lined up by the atoms' potentials in each slab's middle, and followed to the interface along any field there.", "check_against_measurements": {"summary": "The valence offsets were compared with published measurements on 103 pairs, whatever face was measured, and the conduction offsets on 40, many of them derived from measured gaps. They were 0.91 and 0.93 eV off (root mean square). Half of the valence offsets were within 0.38 eV, but 19 missed by over 1 eV, and the worst by 3.9 eV. Sorted afterwards, those with a face that is said to be made neutral by a partly filled plane, or with a warning of a field, did no better than predicting no change, and those with a gap of over 6 eV were about 1.2 eV off. The work and the dipole are unchecked. About a fifth of the library was added after this comparison: most of its magnets, ordered alloys and semimetals, every crystal of over 24 atoms, and those with Pr, Nd or a noble gas.", "properties": {"valence offset": {"bar": "missed, with a mean error in a change of 0.92 eV, against a bar of 0.35 and 1.76 for predicting no change", "least_change_taken_as_resolved": "0.95 eV"}, "conduction offset": {"bar": "missed, with a mean error in a change of 0.70 eV, against a bar of 0.35 and 1.42 for predicting no change", "least_change_taken_as_resolved": "0.95 eV"}}}, "warnings": ["Spin–orbit coupling may close or invert Cu₂HgGeS₄'s gap, which these edges don't allow for, so they may be out by a few tenths of an eV.", "Nothing tests how far the two crystals would react in time, or whether this interface could be grown. Other faces, endings or oxygen contents can give very different values."], "caution": "Some of these results are doubtful; see the notes after them.", "substrate": {"formula": "SrTiO3", "space_group": "Pm-3m", "lattice_lengths_A": [3.902, 3.902, 3.902], "face": "(100)", "cells_in_the_ending": 1, "outer_planes_before_relaxing": "TiO₂, SrO at 2.0 Å", "on_the_relaxed_bare_face": "each element's outermost atom lies at a depth of 0.0 Å for O, 0.1 Å for Ti and 1.8 Å for Sr", "hse06_gap_eV": 3.34, "r2scan_rvv10_gap_without_spin_orbit_coupling_eV": 2.27, "spin_orbit_coupling_included": true, "bare_ionisation_energy_eV": 7.15, "bare_electron_affinity_eV": 3.82}, "film": {"formula": "Cu2HgGeS4", "space_group": "I-42m", "lattice_lengths_A": [5.491, 5.491, 10.44], "face": "(001)", "cells_in_the_ending": 1, "outer_planes_before_relaxing": "Cu, S₂ at 1.2 Å, HgGe at 2.6 Å (the cut goes through a plane of Cu₂, and leaves it partly filled, with Cu)", "on_the_relaxed_bare_face": "each element's outermost atom lies at a depth of 0.0 Å for Cu, 0.1 Å for S, 1.5 Å for Hg and 1.6 Å for Ge", "note": "The lattice lengths are the unstrained crystal's, and the bare levels the strained film's.", "hse06_gap_eV": 1.08, "r2scan_rvv10_gap_without_spin_orbit_coupling_eV": 0.31, "spin_orbit_coupling_included": true, "bare_ionisation_energy_eV": 5.49, "bare_electron_affinity_eV": 4.41}, "fit": "1 cell of Cu₂HgGeS₄(001) on 2 of SrTiO₃(100), with [100] along [011], in 30.5 Å² and 90 atoms; the film is strained by +0.5% and +0.5% in the plane and −0.6% along its normal", "values": {"valence_offset_eV": 1.45, "conduction_offset_eV": -0.81, "work_of_separation_J_per_m2": 0.87, "shortest_distance_across_A": 1.93, "interface_dipole_eV": -0.21, "alignment": "straddling (type I), with the lower conduction edge in Cu₂HgGeS₄ and the higher valence edge in Cu₂HgGeS₄"}, "standard_errors": {}, "definitions": {"valence_offset_eV": "The film's valence edge less the substrate's.", "conduction_offset_eV": "The film's conduction edge less the substrate's.", "work_of_separation_J_per_m2": "The energy to part the interface into two relaxed slabs, with the film still strained.", "shortest_distance_across_A": "The shortest distance between an atom of the substrate and one of the film.", "interface_dipole_eV": "How far joining raises the film's levels against the substrate's, from where a common vacuum level puts them."}, "search": ["the learned potential PET-MAD, with D3's dispersion, relaxed 32 placings of 2 pairs of endings, and has a work of separation of 0.87 J/m² for this one", "SrTiO₃ ends, before relaxing and in one cell of its face, in TiO₂, SrO at 2.0 Å", "Cu₂HgGeS₄ ends, before relaxing and in one cell of its face, in Cu, S₂ at 1.2 Å, HgGe at 2.6 Å (the cut goes through a plane of Cu₂, and leaves it partly filled, with Cu)"], "other_endings": ["in the same DFT with SrTiO₃ ending in SrO, TiO₂ at 2.0 Å, which ranks 0.07 J/m² behind: valence offset +1.04 eV, conduction offset −1.21 eV, dipole +1.94 eV and work of separation 0.81 J/m², with a bare ionisation energy of 4.59 eV for SrTiO₃ and Cu–O nearest across (its joined cell's furthest atom, of Cu, moved 0.56 Å)"], "bonding": "shortest distance across 1.93 Å (Cu–O, the film's atom first); contacts within 1.17 times their covalent radii and 0.7 Å of both atoms' shortest: Cu–O 3.3 per nm² at 1.93 Å, S–Ti 6.6 per nm² at 2.77–2.78 Å", "structure": {"cell_A": [[3.902, 3.902, 0.0], [-3.902, 3.902, 0.0], [0.0, 0.0, 57.6]], "symbols": "Sr O Ti O O Sr O Ti O O Sr O Ti O O Sr O Ti O O Sr O Ti O O Sr O Ti O O Sr O Ti O O Sr O Ti O O Sr O Ti O O Sr O Ti O O Cu S S Hg Ge S S Cu Cu S S Hg Ge S S Cu Cu S S Hg Ge S S Cu Cu S S Hg Ge S S Cu Cu S S Hg Ge S S Cu", "substrate_atoms": 50, "positions_from_the_learned_potential_A": [[-3.9, 3.9, 7.09], [-1.95, 5.85, 6.88], [1.95, 1.95, 8.78], [-0.0, 1.95, 8.83], [-1.95, 3.9, 8.83], [-3.9, 3.9, 10.84], [-1.95, 5.85, 10.79], [1.95, 1.95, 12.73], [-0.0, 1.95, 12.73], [-1.95, 3.9, 12.73], [0.0, 0.0, 14.68], [1.95, 1.95, 14.68], [1.95, 1.95, 16.63], [-0.0, 1.95, 16.63], [-1.95, 3.9, 16.63], [0.0, 0.0, 18.58], [1.95, 1.95, 18.58], [1.9, 1.94, 20.51], [0.02, 1.84, 20.49], [-1.82, 3.91, 20.53], [3.84, 3.91, 22.54], [1.91, 1.98, 22.47], [1.86, 1.91, 24.34], [0.05, 1.95, 24.47], [-1.92, 3.9, 24.31], [0.0, 3.9, 7.09], [1.95, 5.85, 6.88], [-1.95, 1.95, 8.78], [-0.0, 5.85, 8.83], [1.95, 3.9, 8.83], [0.0, 3.9, 10.84], [1.95, 5.85, 10.79], [1.95, 5.85, 12.73], [-0.0, 5.85, 12.73], [1.95, 3.9, 12.73], [-0.0, 3.9, 14.68], [1.95, 5.85, 14.68], [1.95, 5.85, 16.63], [-0.0, 5.85, 16.63], [1.95, 3.9, 16.63], [-0.0, 3.9, 18.58], [1.95, 5.85, 18.58], [1.91, 5.85, 20.52], [0.02, 5.97, 20.56], [1.86, 3.91, 20.51], [-0.01, 3.9, 22.54], [-1.87, 1.93, 22.47], [1.86, 5.92, 24.34], [0.05, 5.86, 24.31], [1.99, 3.9, 24.37], [2.0, 3.9, 50.72], [-0.1, 4.15, 50.59], [0.21, 7.56, 50.6], [0.07, 1.95, 49.27], [0.06, 5.85, 49.14], [-1.72, 5.86, 47.74], [1.84, 5.85, 47.75], [-1.9, 3.9, 46.58], [2.01, 3.91, 46.58], [0.06, 0.2, 45.39], [0.06, 3.71, 45.4], [0.06, 5.85, 43.99], [0.06, 1.95, 43.99], [-1.7, 1.96, 42.58], [1.81, 1.96, 42.58], [2.01, 3.91, 41.39], [-1.89, 3.91, 41.39], [0.06, 4.1, 40.21], [0.06, 7.61, 40.21], [0.06, 1.95, 38.8], [0.06, 5.86, 38.8], [-1.7, 5.86, 37.39], [1.81, 5.86, 37.39], [-1.89, 3.91, 36.2], [2.01, 3.91, 36.21], [0.06, 0.2, 35.02], [0.06, 3.71, 35.02], [0.06, 5.85, 33.61], [0.06, 1.95, 33.61], [-1.7, 1.96, 32.2], [1.81, 1.96, 32.2], [2.01, 3.91, 31.03], [-1.9, 3.91, 31.01], [0.06, 4.12, 29.85], [0.05, 7.6, 29.85], [0.08, 1.96, 28.5], [0.07, 5.86, 28.42], [-1.72, 5.76, 27.08], [-2.05, 2.06, 27.09], [2.03, 3.91, 26.32]], "relaxed_positions_A": [[-3.9, 3.9, 7.09], [-1.95, 5.85, 6.88], [1.95, 1.95, 8.78], [-0.0, 1.95, 8.83], [-1.95, 3.9, 8.83], [-3.9, 3.9, 10.84], [-1.95, 5.85, 10.79], [1.95, 1.95, 12.73], [0.0, 1.95, 12.73], [-1.95, 3.9, 12.73], [0.0, 0.0, 14.68], [1.95, 1.95, 14.68], [1.95, 1.95, 16.63], [0.0, 1.95, 16.63], [-1.95, 3.9, 16.63], [0.0, 0.0, 18.58], [1.95, 1.95, 18.58], [1.91, 1.94, 20.52], [0.02, 1.86, 20.49], [-1.84, 3.91, 20.54], [3.85, 3.9, 22.54], [1.9, 1.99, 22.48], [1.87, 1.9, 24.35], [0.05, 1.96, 24.5], [-1.92, 3.9, 24.28], [0.0, 3.9, 7.09], [1.95, 5.85, 6.88], [-1.95, 1.95, 8.78], [-0.0, 5.85, 8.83], [1.95, 3.9, 8.83], [0.0, 3.9, 10.84], [1.95, 5.85, 10.79], [1.95, 5.85, 12.73], [0.0, 5.85, 12.73], [1.95, 3.9, 12.73], [0.0, 3.9, 14.68], [1.95, 5.85, 14.68], [1.95, 5.85, 16.63], [0.0, 5.85, 16.63], [1.95, 3.9, 16.63], [0.0, 3.9, 18.58], [1.95, 5.85, 18.58], [1.92, 5.85, 20.52], [0.02, 5.95, 20.56], [1.88, 3.91, 20.51], [-0.01, 3.9, 22.54], [-1.87, 1.92, 22.47], [1.86, 5.91, 24.35], [0.05, 5.85, 24.32], [2.0, 3.91, 24.38], [2.01, 3.9, 50.77], [-0.09, 4.14, 50.65], [0.21, 7.56, 50.65], [0.07, 1.95, 49.33], [0.06, 5.85, 49.19], [-1.71, 5.86, 47.8], [1.84, 5.85, 47.81], [-1.89, 3.9, 46.64], [2.01, 3.91, 46.64], [0.06, 0.2, 45.45], [0.06, 3.71, 45.45], [0.07, 5.85, 44.04], [0.06, 1.95, 44.04], [-1.69, 1.96, 42.63], [1.82, 1.95, 42.64], [2.01, 3.91, 41.45], [-1.89, 3.91, 41.45], [0.06, 4.1, 40.26], [0.06, 7.61, 40.26], [0.07, 1.95, 38.85], [0.06, 5.86, 38.86], [-1.69, 5.86, 37.44], [1.82, 5.86, 37.45], [-1.89, 3.91, 36.26], [2.01, 3.91, 36.26], [0.06, 0.2, 35.07], [0.06, 3.71, 35.08], [0.07, 5.85, 33.67], [0.06, 1.95, 33.67], [-1.69, 1.96, 32.25], [1.82, 1.95, 32.26], [2.01, 3.91, 31.08], [-1.89, 3.91, 31.07], [0.07, 4.11, 29.9], [0.06, 7.61, 29.9], [0.07, 1.95, 28.51], [0.07, 5.86, 28.48], [-1.71, 5.77, 27.12], [-2.06, 2.05, 27.11], [2.04, 3.91, 26.32]], "largest_force_eV_per_A": 0.066}, "notes_on_the_results": {"known_limit": "Our DFT code often warns that a k-mesh, which is shifted off Γ, lacks the crystal's symmetry. For 107 bulk crystals with that warning, the HSE06 gaps were within 0.1 eV of VASP's. Its effect on the slabs is untested. ", "warnings": ["Cu₂HgGeS₄'s bare levels, and so the dipole, are those of its partly filled plane, and may be far from a real surface's. So may the line-up, where the crystals hardly bond."]}, "run_times": ["structure search with the learned potential PET-MAD and D3 (90 atoms): 256 s on 16 vCPUs (AMD EPYC).", "r²SCAN+rVV10 potentials and edges of a bulk crystal in our DFT code, 2 runs (5 to 8 atoms): 4 to 6 s each on 16 vCPUs (AMD EPYC).", "HSE06 band edges of a bulk crystal in our DFT code, 2 runs (5 to 8 atoms): 5 to 14 s each on 16 vCPUs (AMD EPYC, Intel Xeon).", "r²SCAN+rVV10 relaxation of a slab in our DFT code, 5 runs (40 to 90 atoms): 39 to 1,257 s each on 16 vCPUs (AMD EPYC).", "r²SCAN+rVV10 single point of a slab in our DFT code, 5 runs (40 to 90 atoms): 17 to 128 s each on 16 vCPUs (AMD EPYC, Intel Xeon)."]}